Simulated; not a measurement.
{"formula": "La5In2Se2", "space_group": "Cmce", "property": "orbital make-up of the electronic states", "method": {"name": "r²SCAN+rVV10, with Löwdin's projections of the states", "program": "our DFT code", "known_error": "In our tests on 61 crystals, our DFT code and VASP agreed within 0.05 eV on a centre and 1 point on a share nine times in ten, but another choice of orbitals often changes a share by 10 to 60% of itself, and typically moves a centre by 0.1 eV, or by 0.3 for an early metal's d and 0.7 for a metal's p."}, "notes": ["Our DFT code projects the states on free atoms' orbitals, made orthogonal by Löwdin's method, and our own script averages over energy, so counts and shares are approximate.", "A shell's centre is the mean energy of the middle 80% of its filled states, over all its element's atoms, and its marks are the means around their 10% and 90% points. Its count includes its share of the bonds, so a formally empty shell has one too.", "Energies are from the Fermi level, and states are counted down to −12 eV, or −17 for La 5d, In 5s, In 5p and Se 4p. A shell may have gaps between its marks, so its centre is a mean and needn't be a level. Weight in a distant band can pull a mark far out, and the centre too.", "Densities of states are of both spins, and are converged to about 5%, except beside narrow peaks and in dips. Those at the Fermi level are averaged over about 0.1 eV, so beside a steep edge they take in its tail.", "The rest of the states lies in shells that aren't named, such as most elements' outer s, or in no orbital, as between the atoms. Most metals' empty p shells aren't projected on, so their neighbours' counts and shares take in part of that weight.", "The d shell of La is wide enough to take in part of the neighbours' states, so its weight in the filled states and at the Fermi level can be too high.", "The f shell of La is empty in the free atom, so its count is mixed in from other states, and its weight in the filled states and at the Fermi level depends much on the projection.", "These states are calculated without spin–orbit coupling, which would split In 5p and Se 4p."], "values": {"filled_shells": {"La 5d": {"electrons_per_atom": 2.2, "centre_eV": -1.91, "lower_mark_eV": -5.9, "upper_mark_eV": -0.2}, "La 4f": {"electrons_per_atom": 0.1, "centre_eV": -1.63, "lower_mark_eV": -4.4, "upper_mark_eV": -0.1}, "In 5s": {"electrons_per_atom": 1.1, "centre_eV": -5.38, "lower_mark_eV": -6.4, "upper_mark_eV": -3.7}, "In 5p": {"electrons_per_atom": 2.2, "centre_eV": -1.32, "lower_mark_eV": -3.5, "upper_mark_eV": -0.5}, "Se 4p": {"electrons_per_atom": 4.4, "centre_eV": -4.25, "lower_mark_eV": -4.8, "upper_mark_eV": -3.6}}, "states_at_the_fermi_level_per_eV_per_atom": 0.84, "mean_states_per_eV_per_atom_in_ranges_from_the_fermi_level": {"−1.5 to 0 eV": 0.77, "−0.3 to 0 eV": 0.93, "0 to 0.3 eV": 0.72, "0 to 1.5 eV": 1.18}, "shares_at_the_fermi_level_percent": {"La 5d": 77, "In 5p": 9, "La 4f": 7, "Se 4p": 1, "the rest": 5}, "states_at_the_fermi_level_per_eV_per_atom_of_its_element": {"La 5d": 1.17, "La 4f": 0.1, "In 5s": 0.012, "In 5p": 0.34, "Se 4p": 0.054}}, "structure": {"cell": {"a": 15.685, "b": 8.239, "c": 8.369}, "sites": [["La", "4a", 0, 0, 0], ["La", "16g", 0.1491, 0.1732, 0.338], ["In", "8f", 0, 0.1233, 0.6222], ["Se", "8d", 0.1944, 0, 0]], "relaxed_in": "r²SCAN+rVV10", "starting_structure": "a guess, made by putting other elements into a known structure and scaling its cell"}, "ground_state": {"method": "r²SCAN+rVV10", "program": "our DFT code", "energy_above_hull_meV_per_atom": 85, "magnetic_order": "none"}, "notes_on_the_results": {"notes": ["Within 1.5 eV of the Fermi level the density of states, per eV and atom and averaged over about 0.1 eV, is highest (2.96) at the upper end of that range. Within 1.5 eV of the Fermi level it is lowest (0.48) at −0.65 eV."]}, "run_times": {"this_property": ["Our DFT code, r²SCAN+rVV10 single point with density of states (18 atoms, 5×5×5 k-mesh, 648-point k-mesh for the density of states): 3.1 min on 16 vCPUs (Intel Xeon)."]}}